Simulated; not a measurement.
{"formula": "AuS", "space_group": "C2/c", "property": "orbital make-up of the electronic states", "method": {"name": "r²SCAN, with Löwdin's projections of the states", "program": "our DFT code", "known_error": "In our tests on 61 crystals, our DFT code and VASP agreed within 0.05 eV on a centre and 1 point on a share nine times in ten, but another choice of orbitals often changes a share by 10 to 60% of itself, and typically moves a centre by 0.1 eV, or by 0.3 for an early metal's d and 0.7 for a metal's p."}, "notes": ["Our DFT code projects the states on free atoms' orbitals, made orthogonal by Löwdin's method, and our own script averages over energy, so counts and shares are approximate.", "A shell's centre is the mean energy of the middle 80% of its filled states, over all its element's atoms, and its marks are the means around their 10% and 90% points. Its count includes its share of the bonds, so a formally empty shell has one too.", "Energies are from the Fermi level, and states are counted down to −12 eV, or −17 for S 3p. A shell may have gaps between its marks, so its centre is a mean and needn't be a level. Weight in a distant band can pull a mark far out, and the centre too.", "Densities of states are of both spins, and are converged to about 5%, except beside narrow peaks and in dips. Those at the Fermi level are averaged over about 0.1 eV, so beside a steep edge they take in its tail.", "The rest of the states lies in shells that aren't named, such as most elements' outer s, or in no orbital, as between the atoms. Most metals' empty p shells aren't projected on, so their neighbours' counts and shares take in part of that weight.", "These states are calculated without spin–orbit coupling, which would split Au 5d."], "caution": "The crystal's structure or ground state is in some doubt; see the notes after the results.", "structure": {"cell": {"a": 5.875, "b": 4.577, "c": 6.365, "beta": 108.44}, "sites": [["Au", "4c", 0.25, 0.25, 0], ["S", "4e", 0, 0.0897, 0.25]], "relaxed_in": "r²SCAN", "starting_structure": "a guess, made by putting other elements into a known structure and scaling its cell"}, "values": {"filled_shells": {"Au 5d": {"electrons_per_atom": 9.4, "centre_eV": -4.44, "lower_mark_eV": -6.6, "upper_mark_eV": -2.6}, "S 3p": {"electrons_per_atom": 4.6, "centre_eV": -4.36, "lower_mark_eV": -7.1, "upper_mark_eV": -1.4}}, "states_at_the_fermi_level_per_eV_per_atom": 0.27, "mean_states_per_eV_per_atom_in_ranges_from_the_fermi_level": {"−1.5 to 0 eV": 0.29, "−0.3 to 0 eV": 0.29, "0 to 0.3 eV": 0.25, "0 to 1.5 eV": 0.33}, "shares_at_the_fermi_level_percent": {"S 3p": 58, "Au 5d": 30, "the rest": 12}, "states_at_the_fermi_level_per_eV_per_atom_of_its_element": {"Au 5d": 0.16, "S 3p": 0.32}}, "ground_state": {"method": "r²SCAN", "program": "our DFT code", "energy_above_hull_meV_per_atom": 77, "magnetic_order": "none"}, "notes_on_the_results": {"notes": ["Within 1.5 eV of the Fermi level the density of states, per eV and atom and averaged over about 0.1 eV, is highest (0.58) at +0.90 eV. It stays above half of that from +0.43 to +1.18 eV. Within 1.5 eV of the Fermi level it is lowest (0.014) at the upper end of that range.", "The remaining notes are on the crystal's structure and ground state.", "The crystal's relaxation moved far from the starting structure.", "The crystal lies 77 meV per atom above another structure of this formula, one built by analogy with a form of AuSe, in space group C2/m."]}, "run_times": {"this_property": ["Our DFT code, r²SCAN single point with density of states (4 atoms, 600 k-points, 3,971-point k-mesh for the density of states): 12 s on 16 vCPUs (AMD EPYC)."]}}